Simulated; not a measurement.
{"material": "Pnma Ni₃B(010) on R-3m Bi₂Te₂Se(0001)", "family": "metals on semiconductors and insulators", "design": {"substrate": "Bi2Te2Se", "film": "Ni3B", "fit": 1}, "method": "One abrupt interface between two stoichiometric slabs in vacuum, at 0 K, with the film strained to the substrate. Indices are on the axes of each space group's standard setting. Each crystal was relaxed beforehand in r²SCAN+rVV10 in VASP. The learned potential PET-MAD ranked its faces and endings, and with D3 chose the arrangement, and but for magnetic metals and some other magnets set the film's thinning and inner displacements and each slab's far face, which DFT holds as they are. r²SCAN+rVV10 in our DFT code (PAW, 480 eV, dipole correction) relaxed up to 6 Å on each side of the interface, and the same atoms of each slab alone, for up to three pairs of endings. The values are those of the pair with the highest work of separation less the cost of its two cuts, which is the potential's less what the bare slabs gain in DFT. Band edges are those of the unstrained bulk crystals in HSE06, plus any spin–orbit shift, lined up by the atoms' potentials in each slab's middle, and followed to the interface along any field there. The spin–orbit shifts of Bi₂Te₂Se are HSE06's own, on that build. They're how far the whole zone's edges move, against the mean potential, when the coupling is turned on.", "check_against_measurements": {"summary": "The barriers were compared with published measurements on 249 pairs, whatever face was measured and with a pair's two barriers related by its measured gap, and were 0.45 eV off for electrons and 0.53 for holes (root mean square), with the largest misses on wide gaps. Their differences between two substrates under one metal beat predicting none, though for electrons only narrowly without the gaps of over 5 eV, but those between two metals on one substrate didn't: they were 0.44 eV off against 0.38, though 70% of those measured at 0.2 eV or more had the right sign. The works were compared with those of 62 pairs, mostly from liquid drops on ceramics or glass and then raised by 28% (the median by which the solid metals' calculated surface energies exceed their liquids' measured surface tensions), and were 0.76 J/m² too high on average, most of all on nitrides, SiC and diamond, and their differences were worse than predicting none (1.04 against 0.54 J/m²). The dipole is unchecked. Where two metals' barriers were calculated to differ by 0.65 eV or more, the measured difference was typically a third of that, so a ranking of metals is the calculation's, and may not hold in real contacts. The 25 electron barriers that were calculated at 0.6 eV or less, with 1.5 eV or more for holes, were 0.5 eV too low on average. About a fifth of the library was added after this comparison: most of its magnets, ordered alloys and semimetals, every crystal of over 24 atoms, and those with Pr, Nd or a noble gas. Eleven electron barriers with those metals, seven of them Cr's, were then 0.77 eV off, or 0.43 without Cr on BN, which was 2.2 eV too low. Three more were stopped unfinished.", "properties": {"electron barrier": {"bar": "missed, with an error in a change of substrate of 0.63 eV, against a bar of 0.40 and 1.31 for predicting no change", "least_change_taken_as_resolved": "0.65 eV"}, "hole barrier": {"bar": "missed, with an error in a change of substrate of 0.80 eV, against a bar of 0.40 and 1.71 for predicting no change", "least_change_taken_as_resolved": "0.8 eV"}}, "failed": {"a barrier's change between two metals on one substrate": "an error of 0.44 eV, against a bar of 0.40 and 0.38 for predicting no change", "work of separation": "an error in a change of 1.04 J/m², against a bar of 0.45 and 0.54 for predicting no change"}}, "known_limit": "Against measurements of liquid metals on crystals with a gap, this method's works of separation did worse than predicting no change. They are those of ideal, clean faces, and can be many times the measured ones, above all on diamond, SiC and nitrides. Our DFT code often warns that a k-mesh, which is shifted off Γ, lacks the crystal's symmetry. For 107 bulk crystals with that warning, the HSE06 gaps were within 0.1 eV of VASP's. Its effect on the slabs is untested.", "warnings": ["Nothing tests how far the two crystals would react in time, or whether this interface could be grown. Other faces, endings or oxygen contents can give very different values."], "caution": "Some of these results are doubtful; see the notes after them.", "substrate": {"formula": "Bi2Te2Se", "space_group": "R-3m", "lattice_lengths_A": [4.306, 4.306, 30.945], "face": "(0001)", "cells_in_the_ending": 1, "outer_planes_before_relaxing": "Te, Bi at 1.8 Å", "on_the_relaxed_bare_face": "each element's outermost atom lies at a depth of 0.0 Å for Te, 1.8 Å for Bi and 3.6 Å for Se", "hse06_gap_eV": 0.24, "r2scan_rvv10_gap_without_spin_orbit_coupling_eV": 0.54, "spin_orbit_coupling_included": true, "bare_ionisation_energy_eV": 5.41, "bare_electron_affinity_eV": 5.17}, "film": {"formula": "Ni3B", "space_group": "Pnma", "lattice_lengths_A": [5.139, 6.54, 4.328], "face": "(010)", "cells_in_the_ending": 1, "outer_planes_before_relaxing": "Ni₂, Ni₂ at 0.8 Å, Ni₂B₂ at 2.0 Å", "on_the_relaxed_bare_face": "each element's outermost atom lies at a depth of 0.0 Å for Ni and 1.9 Å for B", "note": "The lattice lengths are the unstrained crystal's, and the bare levels the strained film's.", "bare_work_function_eV": 4.96}, "fit": "3 cells of Ni₃B(010) on 4 of Bi₂Te₂Se(0001), with [001] along [1-210], in 64.2 Å² and 156 atoms; the film is strained by −0.5% and −3.2% in the plane and +2.3% along its normal", "values": {"electron_barrier_eV": null, "hole_barrier_eV": null, "work_of_separation_J_per_m2": 2.16, "shortest_distance_across_A": 2.44, "interface_dipole_eV": null}, "standard_errors": {"electron_barrier_eV": null, "hole_barrier_eV": null, "interface_dipole_eV": null}, "definitions": {"electron_barrier_eV": "The substrate's conduction edge less the Fermi level.", "hole_barrier_eV": "The Fermi level less the substrate's valence edge.", "work_of_separation_J_per_m2": "The energy to part the interface into two relaxed slabs, with the film still strained.", "shortest_distance_across_A": "The shortest distance between an atom of the substrate and one of the film.", "interface_dipole_eV": "How far joining raises the film's levels against the substrate's, from where a common vacuum level puts them.", "standard_errors": "Rough allowances for tied endings, a field in a slab, charge in r²SCAN's bands or a semimetal's gap on the k-mesh. They aren't statistical, and leave out the method's own error."}, "search": ["the learned potential PET-MAD, with D3's dispersion, relaxed 48 placings of 3 pairs of endings, and has a work of separation of 2.31 J/m² for this one", "Bi₂Te₂Se ends, before relaxing and in one cell of its face, in Te, Bi at 1.8 Å", "Ni₃B ends, before relaxing and in one cell of its face, in Ni₂, Ni₂ at 0.8 Å, Ni₂B₂ at 2.0 Å"], "other_endings": null, "bonding": "shortest distance across 2.44 Å (Ni–Te, the film's atom first); contacts within 1.17 times their covalent radii and 0.7 Å of both atoms' shortest: Ni–Te 31.1 per nm² at 2.44–2.82 Å, Ni–Bi 6.2 per nm² at 2.61–2.75 Å", "structure": {"cell_A": [[4.306, 0.0, 0.0], [0.0, 14.918, 0.0], [0.0, 0.0, 56.0]], "symbols": "Te Bi Se Bi Te Te Bi Se Bi Te Te Bi Se Bi Te Te Bi Se Bi Te Te Bi Se Bi Te Te Bi Se Bi Te Te Bi Se Bi Te Te Bi Se Bi Te Te Bi Se Bi Te Te Bi Se Bi Te Te Bi Se Bi Te Te Bi Se Bi Te Ni Ni B B Ni Ni Ni Ni Ni Ni B B Ni Ni Ni Ni Ni Ni B B Ni Ni Ni Ni Ni Ni B B Ni Ni Ni Ni Ni Ni B B Ni Ni Ni Ni Ni Ni B B Ni Ni Ni Ni Ni Ni B B Ni Ni Ni Ni Ni Ni B B Ni Ni Ni Ni Ni Ni B B Ni Ni Ni Ni Ni Ni B B Ni Ni Ni Ni Ni Ni B B Ni Ni Ni Ni Ni Ni B B Ni Ni Ni Ni", "substrate_atoms": 60, "positions_from_the_learned_potential_A": [[0.01, 0.0, 7.2], [2.16, 1.25, 8.95], [0.0, 2.49, 10.8], [4.31, 0.0, 12.64], [2.15, 1.24, 14.4], [0.0, 2.49, 17.5], [4.31, 0.0, 19.26], [2.15, 1.24, 21.11], [4.31, 2.49, 22.95], [2.15, 3.73, 24.71], [2.15, 1.24, 27.82], [4.31, 2.49, 29.58], [4.31, 14.84, 31.42], [0.53, 1.73, 34.48], [2.73, 3.89, 35.46], [2.16, 3.73, 7.2], [0.01, 4.98, 8.95], [2.16, 6.22, 10.8], [2.15, 3.73, 12.64], [4.31, 4.97, 14.4], [2.15, 6.22, 17.5], [2.15, 3.73, 19.26], [4.31, 4.97, 21.11], [2.15, 6.22, 22.95], [4.31, 7.46, 24.71], [0.0, 4.97, 27.82], [2.15, 6.22, 29.58], [2.22, 3.79, 31.48], [0.09, 5.07, 32.88], [1.59, 6.92, 35.32], [0.01, 7.46, 7.2], [2.16, 8.71, 8.95], [0.0, 9.95, 10.8], [4.31, 7.46, 12.64], [2.15, 8.7, 14.4], [0.0, 9.94, 17.5], [4.31, 7.46, 19.26], [2.15, 8.7, 21.11], [4.31, 9.94, 22.95], [2.15, 11.19, 24.71], [2.15, 8.7, 27.82], [4.31, 9.94, 29.58], [4.3, 7.38, 31.42], [3.77, 9.18, 34.47], [1.56, 11.35, 35.46], [2.16, 11.19, 7.2], [0.01, 12.44, 8.95], [2.16, 13.68, 10.8], [2.15, 11.19, 12.64], [4.31, 12.43, 14.4], [2.15, 13.67, 17.5], [2.15, 11.19, 19.26], [4.31, 12.43, 21.11], [2.15, 13.67, 22.95], [4.31, 14.92, 24.71], [0.0, 12.43, 27.82], [2.15, 13.67, 29.58], [2.08, 11.25, 31.48], [4.2, 12.53, 32.88], [2.7, 14.38, 35.32], [2.68, 14.09, 48.8], [1.61, 11.61, 48.8], [3.4, 12.32, 48.65], [0.9, 9.83, 48.65], [3.89, 10.81, 47.63], [0.41, 13.29, 47.63], [2.55, 12.64, 46.72], [1.74, 10.16, 46.72], [3.81, 9.39, 45.49], [0.49, 11.88, 45.49], [2.95, 11.17, 45.48], [1.34, 13.66, 45.47], [1.75, 10.17, 44.24], [2.55, 12.65, 44.24], [0.4, 13.31, 43.41], [3.9, 10.83, 43.41], [2.65, 14.08, 42.15], [1.65, 11.59, 42.15], [3.5, 12.3, 42.15], [0.79, 9.82, 42.15], [3.9, 10.83, 40.9], [0.39, 13.3, 40.9], [2.54, 12.65, 40.07], [1.73, 10.17, 40.1], [3.77, 9.38, 38.83], [0.46, 11.89, 38.78], [2.93, 11.16, 38.84], [1.37, 13.65, 38.82], [1.7, 10.13, 37.66], [2.55, 12.64, 37.57], [0.39, 13.34, 36.6], [3.8, 10.74, 36.66], [2.68, 4.15, 48.8], [1.61, 1.66, 48.8], [3.4, 2.37, 48.65], [0.9, 14.8, 48.65], [3.89, 0.86, 47.63], [0.41, 3.35, 47.63], [2.55, 2.7, 46.72], [1.74, 0.21, 46.72], [3.81, 14.37, 45.49], [0.49, 1.93, 45.49], [2.95, 1.23, 45.48], [1.34, 3.71, 45.47], [1.75, 0.22, 44.24], [2.55, 2.71, 44.24], [0.4, 3.37, 43.41], [3.9, 0.88, 43.41], [2.65, 4.14, 42.15], [1.65, 1.65, 42.15], [3.5, 2.36, 42.15], [0.79, 14.79, 42.15], [3.91, 0.88, 40.9], [0.4, 3.37, 40.9], [2.56, 2.71, 40.1], [1.76, 0.2, 40.08], [3.85, 14.34, 38.8], [0.53, 1.92, 38.83], [2.99, 1.2, 38.89], [1.36, 3.71, 38.84], [1.81, 0.2, 37.6], [2.6, 2.68, 37.66], [0.49, 3.28, 36.66], [4.03, 0.91, 36.77], [2.68, 9.12, 48.8], [1.61, 6.64, 48.8], [3.4, 7.35, 48.65], [0.9, 4.86, 48.65], [3.89, 5.83, 47.63], [0.41, 8.32, 47.63], [2.55, 7.67, 46.72], [1.74, 5.18, 46.72], [3.81, 4.42, 45.49], [0.49, 6.91, 45.49], [2.95, 6.2, 45.48], [1.34, 8.68, 45.47], [1.75, 5.2, 44.24], [2.55, 7.68, 44.24], [0.4, 8.34, 43.41], [3.9, 5.85, 43.41], [2.65, 9.11, 42.15], [1.65, 6.62, 42.15], [3.5, 7.33, 42.15], [0.79, 4.85, 42.15], [3.9, 5.85, 40.9], [0.39, 8.34, 40.9], [2.54, 7.66, 40.08], [1.75, 5.19, 40.07], [3.84, 4.44, 38.78], [0.45, 6.88, 38.8], [2.93, 6.19, 38.83], [1.3, 8.66, 38.89], [1.75, 5.19, 37.57], [2.48, 7.66, 37.6], [0.26, 8.37, 36.78], [3.91, 5.88, 36.6]], "relaxed_positions_A": [[0.01, 0.0, 7.2], [2.16, 1.25, 8.95], [0.0, 2.49, 10.8], [4.31, 0.0, 12.64], [2.15, 1.24, 14.4], [0.0, 2.49, 17.5], [4.31, 0.0, 19.26], [2.15, 1.24, 21.11], [4.31, 2.49, 22.95], [2.15, 3.73, 24.71], [2.15, 1.24, 27.82], [4.31, 2.49, 29.58], [4.31, 14.83, 31.42], [0.53, 1.76, 34.41], [2.72, 3.85, 35.45], [2.16, 3.73, 7.2], [0.01, 4.98, 8.95], [2.16, 6.22, 10.8], [2.15, 3.73, 12.64], [4.31, 4.97, 14.4], [2.15, 6.22, 17.5], [2.15, 3.73, 19.26], [4.31, 4.97, 21.11], [2.15, 6.22, 22.95], [4.31, 7.46, 24.71], [0.0, 4.97, 27.82], [2.15, 6.22, 29.58], [2.19, 3.79, 31.44], [0.13, 5.07, 32.92], [1.6, 6.92, 35.34], [0.01, 7.46, 7.2], [2.16, 8.71, 8.95], [0.0, 9.95, 10.8], [4.31, 7.46, 12.64], [2.15, 8.7, 14.4], [0.0, 9.94, 17.5], [4.31, 7.46, 19.26], [2.15, 8.7, 21.11], [4.31, 9.94, 22.95], [2.15, 11.19, 24.71], [2.15, 8.7, 27.82], [4.31, 9.94, 29.58], [4.31, 7.37, 31.42], [3.77, 9.22, 34.41], [1.58, 11.31, 35.45], [2.16, 11.19, 7.2], [0.01, 12.44, 8.95], [2.16, 13.68, 10.8], [2.15, 11.19, 12.64], [4.31, 12.43, 14.4], [2.15, 13.67, 17.5], [2.15, 11.19, 19.26], [4.31, 12.43, 21.11], [2.15, 13.67, 22.95], [4.31, 14.92, 24.71], [0.0, 12.43, 27.82], [2.15, 13.67, 29.58], [2.11, 11.24, 31.43], [4.17, 12.53, 32.92], [2.69, 14.38, 35.34], [2.68, 14.09, 48.82], [1.61, 11.61, 48.82], [3.4, 12.32, 48.67], [0.9, 9.83, 48.67], [3.89, 10.81, 47.65], [0.4, 13.29, 47.65], [2.55, 12.64, 46.74], [1.74, 10.16, 46.74], [3.81, 9.39, 45.51], [0.49, 11.88, 45.51], [2.95, 11.17, 45.49], [1.34, 13.66, 45.49], [1.75, 10.17, 44.25], [2.55, 12.66, 44.25], [0.39, 13.31, 43.42], [3.9, 10.83, 43.42], [2.65, 14.08, 42.17], [1.65, 11.6, 42.17], [3.5, 12.3, 42.17], [0.79, 9.82, 42.17], [3.91, 10.83, 40.91], [0.38, 13.31, 40.91], [2.53, 12.63, 40.07], [1.75, 10.16, 40.1], [3.76, 9.37, 38.84], [0.46, 11.88, 38.79], [2.93, 11.16, 38.82], [1.36, 13.64, 38.83], [1.67, 10.12, 37.65], [2.55, 12.65, 37.56], [0.4, 13.33, 36.62], [3.8, 10.75, 36.69], [2.68, 4.15, 48.82], [1.61, 1.66, 48.82], [3.4, 2.37, 48.67], [0.9, 14.81, 48.67], [3.89, 0.86, 47.65], [0.4, 3.35, 47.65], [2.55, 2.7, 46.74], [1.74, 0.21, 46.74], [3.81, 14.37, 45.51], [0.49, 1.93, 45.51], [2.95, 1.23, 45.49], [1.34, 3.71, 45.49], [1.75, 0.22, 44.25], [2.55, 2.71, 44.25], [0.39, 3.37, 43.42], [3.9, 0.88, 43.42], [2.65, 4.14, 42.17], [1.65, 1.65, 42.17], [3.5, 2.36, 42.17], [0.79, 14.79, 42.17], [3.92, 0.88, 40.91], [0.39, 3.38, 40.91], [2.55, 2.7, 40.1], [1.77, 0.19, 40.09], [3.84, 14.33, 38.8], [0.54, 1.91, 38.84], [3.0, 1.2, 38.89], [1.36, 3.7, 38.82], [1.82, 0.2, 37.6], [2.62, 2.66, 37.65], [0.49, 3.29, 36.69], [4.05, 0.91, 36.76], [2.68, 9.12, 48.82], [1.61, 6.64, 48.82], [3.4, 7.35, 48.67], [0.9, 4.86, 48.67], [3.89, 5.83, 47.65], [0.4, 8.32, 47.65], [2.55, 7.67, 46.74], [1.74, 5.18, 46.74], [3.81, 4.42, 45.51], [0.49, 6.91, 45.51], [2.95, 6.2, 45.49], [1.34, 8.69, 45.49], [1.75, 5.2, 44.25], [2.55, 7.68, 44.25], [0.39, 8.34, 43.42], [3.9, 5.85, 43.42], [2.65, 9.11, 42.17], [1.65, 6.62, 42.17], [3.5, 7.33, 42.17], [0.79, 4.85, 42.17], [3.91, 5.85, 40.91], [0.38, 8.34, 40.91], [2.52, 7.65, 40.09], [1.76, 5.17, 40.07], [3.83, 4.42, 38.79], [0.46, 6.88, 38.8], [2.93, 6.18, 38.83], [1.3, 8.66, 38.89], [1.74, 5.19, 37.56], [2.47, 7.66, 37.61], [0.25, 8.37, 36.76], [3.89, 5.87, 36.62]], "largest_force_eV_per_A": 0.021}, "notes_on_the_results": {"warnings": ["Spin–orbit coupling may close or invert Bi₂Te₂Se's gap, so its edges may be out by a few tenths of an eV.", "The Fermi level has reached r²SCAN's own conduction band, whose carriers hold it back, so the barriers are less sure. The edges are read just behind the relaxed atoms.", "The joined cell has rearranged, moving an atom of Te in Bi₂Te₂Se by 3.1 Å, and another search could end elsewhere.", "The comparison with measurements had no search of the whole zone, and took every spin–orbit shift from r²SCAN, so it doesn't test how the edges of Bi₂Te₂Se are found here."], "why_null": "Values of electron_barrier_eV, hole_barrier_eV, interface_dipole_eV and other_endings that aren't known to be sound are left out."}, "run_times": ["structure search with the learned potential PET-MAD and D3 (156 atoms): 336 s on 16 vCPUs (AMD EPYC).", "r²SCAN+rVV10 potentials and edges of a bulk crystal in our DFT code (5 atoms): 8 s on 16 vCPUs (AMD EPYC).", "HSE06 band edges of a bulk crystal in our DFT code (5 atoms): 10 s on 16 vCPUs (AMD EPYC).", "r²SCAN+rVV10 relaxation of a slab in our DFT code, 7 runs (60 to 156 atoms): 79 to 1,046 s each on 16 vCPUs (AMD EPYC, Intel Xeon).", "r²SCAN+rVV10 single point of a slab in our DFT code, 7 runs (60 to 156 atoms): 97 to 508 s each on 16 vCPUs (AMD EPYC, Intel Xeon).", "HSE06 band edges of Bi₂Te₂Se, at listed points and over the zone, in our DFT code (5 atoms): 17 s on 16 vCPUs (Intel Xeon).", "HSE06 band edges of Bi₂Te₂Se over the zone, without and with spin–orbit coupling, each started from r²SCAN, in our DFT code (5 atoms): 172 s on 16 vCPUs (Intel Xeon)."]}